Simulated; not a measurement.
{"formula": "Y3Pd2Sn3", "space_group": "Cmcm", "property": "plasma frequency and Fermi velocity", "method": {"name": "r²SCAN", "program": "The DFT code and BoltzTraP2 26.3.1", "known_error": "In our tests on 28 metals, its plasma frequencies missed the measured ones by 13% in the median and were mostly too high, most of all in the magnets Fe and FeSn, at 1.7 and 2.6 times the measured."}, "notes": ["BoltzTraP2 interpolated the bands from 707 irreducible k-points. The sums over the Fermi surface are at 300 K, without spin–orbit coupling. The plasma frequency is Drude's, unscreened. All electrons are taken to have one mean free path λ, which isn't calculated. Correlations that make electrons heavier are left out."], "structure": {"cell": {"a": 4.539, "b": 10.931, "c": 15.185}, "sites": [["Y", "4c", 0, 0.1458, 0.25], ["Y", "8f", 0, 0.4164, 0.1096], ["Pd", "8f", 0, 0.2949, 0.6058], ["Sn", "4c", 0, 0.8546, 0.25], ["Sn", "8f", 0, 0.1232, 0.0375]], "relaxed_in": "r²SCAN", "starting_structure": "a guess, made by putting other elements into another crystal's structure, and relaxing or resizing it with learned potentials"}, "values": {"plasma_frequency_eV": 2.56, "rms_fermi_velocity_1e5_m_per_s": 4.38, "resistivity_times_mean_free_path_1e-16_ohm_m2": 36.0, "lowest_plasma_frequency_eV": 1.91, "highest_plasma_frequency_eV": 3.1, "resistivity_times_mean_free_path_along_best_axis_1e-16_ohm_m2": 27.2, "resistivity_times_mean_free_path_along_worst_axis_1e-16_ohm_m2": 60.8}, "ground_state": {"method": "r²SCAN", "program": "dft", "energy_above_hull_meV_per_atom": 7, "magnetic_order": "none"}, "notes_on_the_results": {"notes": ["The plasma frequency is 3.10 eV along a, 2.53 along b and 1.91 along c, with a root mean square of 2.56. On their own k-mesh, these sums have 0.31 states per eV and atom at the Fermi level.", "The resistivity times λ is 27.2 × 10⁻¹⁶ Ω m² along a, 33.3 along b and 60.8 along c, with a harmonic mean of 36.0."]}, "run_times": {"this_property": ["r²SCAN single point with band energies, 7 runs (16 atoms, 180 k-points): from 19 s (bands at 50 k-points) to 49 s (bands at 320 k-points) on 16 vCPUs (AMD EPYC), summing to 4.3 min.", "BoltzTraP2, band interpolation and Boltzmann transport, 4 runs (16 atoms): from 4 s (9 bands, 50 irreducible k-points) to 6 s (10 bands, 707 irreducible k-points) on 4 vCPUs (AMD EPYC), summing to 19 s.", "Together these used 70 vCPU-minutes."]}}